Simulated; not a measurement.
{"material": "amorphous Al₃₆Si₃₆Mg₂₈ oxide", "family": "silicate, aluminate and oxynitride glasses", "design": {"Al": 36, "Mg": 28, "Sr": 0, "La": 0, "Y": 0, "Sc": 0, "Ta": 0, "Ti": 0, "nitrogen": 0}, "nominal_atomic_percent": {"Al": 14.17, "Si": 14.17, "Mg": 11.02, "O": 60.63}, "method": "One small cell of this glass, which a learned potential quenched from the melt. r²SCAN in the DFT code relaxed the atoms without spin, in a cell whose volume the potential had set, and HSE06 was run on the result. A gap lies between a cell's highest filled and lowest empty levels at Γ, so tail and defect states count. The formation energy is from the elements' crystals and O₂ and N₂ molecules, with no correction. The quench is many orders of magnitude faster than any real melt's, and the glass has no hydrogen or pores, so a deposited film may be denser or lighter. This composition may crystallise or unmix when it is really melted.", "check_against_measurements": "None of these values has been checked against measurements.", "atoms_in_the_cell": {"Al": 10, "Mg": 9, "O": 46, "Si": 11}, "shows_crystalline_order": false, "formation_energy_ev_per_atom": -3.011, "r2scan_gap_ev": 4.435, "hse06_gap_ev": 5.537, "relaxation": {"converged": true, "steps": 5, "energy_change_ev": -0.052, "largest_force_left_ev_per_angstrom": 0.055}, "structure_from_the_learned_potential": {"cubic_cell_side_angstrom": 9.882, "positions_angstrom": {"Al": [[6.639, 3.325, 8.75], [8.017, 6.476, 1.952], [2.483, 3.684, 7.748], [6.122, 6.107, 9.441], [8.824, 3.247, 1.175], [8.332, 8.968, 3.741], [0.674, 7.829, 8.123], [6.278, 6.99, 4.522], [8.01, 8.544, 9.519], [5.285, 0.144, 3.882]], "Mg": [[2.918, 0.809, 5.831], [6.595, 4.057, 2.598], [8.505, 5.178, 4.514], [7.028, 0.067, 6.566], [0.769, 2.777, 3.98], [3.901, 8.398, 7.865], [0.911, 7.996, 1.491], [4.207, 3.412, 0.623], [3.636, 0.135, 1.443]], "O": [[7.221, 7.162, 0.519], [0.401, 1.37, 9.635], [0.867, 9.295, 7.195], [2.321, 6.692, 1.001], [4.741, 3.497, 2.528], [3.307, 2.048, 7.524], [5.575, 0.503, 2.139], [2.559, 4.757, 6.403], [2.584, 3.792, 4.0], [7.311, 2.459, 1.599], [2.799, 2.057, 1.016], [7.064, 5.754, 8.017], [9.553, 6.631, 7.346], [4.761, 6.807, 5.242], [7.624, 6.583, 5.604], [9.073, 7.621, 2.793], [8.236, 0.341, 2.598], [4.558, 6.85, 9.218], [8.601, 4.837, 1.818], [8.417, 3.086, 9.246], [1.582, 9.843, 1.727], [5.198, 0.171, 7.325], [3.978, 8.73, 3.56], [2.284, 7.182, 8.317], [4.956, 3.513, 5.155], [0.811, 3.27, 7.889], [3.835, 1.424, 4.101], [3.067, 4.636, 9.187], [6.739, 2.979, 7.035], [5.997, 4.468, 0.127], [7.567, 8.31, 7.767], [0.429, 4.653, 4.668], [3.734, 9.844, 9.331], [2.325, 6.594, 4.436], [5.311, 2.19, 9.235], [0.344, 2.492, 2.019], [8.83, 9.504, 5.335], [6.324, 1.226, 5.032], [9.717, 8.166, 9.664], [1.033, 1.33, 5.326], [8.976, 1.304, 7.268], [7.352, 0.173, 0.139], [3.167, 8.736, 5.999], [6.8, 6.019, 3.164], [6.601, 8.69, 4.187], [7.456, 3.561, 4.448]], "Si": [[3.5, 7.724, 4.779], [0.057, 0.391, 6.231], [7.094, 0.836, 1.589], [9.622, 2.262, 8.445], [1.975, 5.074, 4.958], [4.411, 1.116, 8.398], [1.311, 1.445, 1.123], [3.0, 6.286, 9.5], [7.974, 6.786, 7.191], [6.423, 2.827, 5.468], [4.045, 3.046, 3.892]]}}, "structure_relaxed_by_dft": {"cubic_cell_side_angstrom": 9.882, "positions_angstrom": {"Al": [[6.636, 3.347, 8.755], [7.993, 6.461, 1.96], [2.481, 3.69, 7.748], [6.116, 6.119, 9.438], [8.817, 3.227, 1.176], [8.316, 8.941, 3.743], [0.675, 7.821, 8.105], [6.258, 6.976, 4.526], [8.009, 8.542, 9.512], [5.286, 0.14, 3.888]], "Mg": [[2.899, 0.83, 5.845], [6.604, 4.042, 2.598], [8.53, 5.19, 4.534], [7.031, 0.083, 6.578], [0.774, 2.794, 3.975], [3.896, 8.405, 7.882], [0.9, 7.998, 1.468], [4.189, 3.426, 0.627], [3.636, 0.143, 1.436]], "O": [[7.219, 7.163, 0.523], [0.411, 1.359, 9.626], [0.865, 9.3, 7.183], [2.305, 6.695, 0.987], [4.75, 3.484, 2.52], [3.308, 2.051, 7.517], [5.572, 0.497, 2.145], [2.564, 4.774, 6.41], [2.608, 3.793, 4.012], [7.31, 2.437, 1.605], [2.788, 2.066, 1.011], [7.051, 5.748, 8.009], [9.55, 6.63, 7.32], [4.758, 6.817, 5.292], [7.623, 6.581, 5.597], [9.066, 7.589, 2.797], [8.231, 0.304, 2.59], [4.548, 6.863, 9.231], [8.57, 4.813, 1.814], [8.424, 3.078, 9.246], [1.582, 9.84, 1.722], [5.213, 0.181, 7.331], [3.989, 8.715, 3.561], [2.286, 7.173, 8.297], [5.002, 3.531, 5.129], [0.806, 3.271, 7.881], [3.842, 1.426, 4.121], [3.065, 4.64, 9.188], [6.743, 2.989, 7.035], [5.996, 4.486, 0.14], [7.55, 8.303, 7.764], [0.454, 4.665, 4.664], [3.728, 9.863, 9.323], [2.331, 6.613, 4.46], [5.294, 2.218, 9.224], [0.342, 2.481, 2.014], [8.819, 9.5, 5.339], [6.334, 1.232, 5.036], [9.717, 8.169, 9.648], [1.016, 1.336, 5.328], [8.967, 1.293, 7.271], [7.335, 0.165, 0.132], [3.19, 8.767, 6.008], [6.782, 5.993, 3.173], [6.588, 8.675, 4.195], [7.51, 3.549, 4.454]], "Si": [[3.515, 7.739, 4.803], [0.05, 0.388, 6.225], [7.087, 0.817, 1.59], [9.63, 2.251, 8.441], [1.998, 5.086, 4.961], [4.417, 1.124, 8.389], [1.313, 1.436, 1.114], [2.987, 6.292, 9.492], [7.971, 6.786, 7.18], [6.449, 2.83, 5.458], [4.065, 3.043, 3.895]]}}, "run_times": ["a learned potential's quench at 7 K/ps in LAMMPS, 4 melts to a run, 4 runs (396 to 404 atoms): 3,325 to 3,440 s each on 4 vCPUs (AMD EPYC, Intel Xeon).", "a learned potential's quench of 6 small cells in LAMMPS (81 atoms): 162 s on 4 vCPUs (AMD EPYC).", "r²SCAN relaxation, 6 runs (76 to 84 atoms): 11 to 48 s each on 16 vCPUs (AMD EPYC, Intel Xeon).", "r²SCAN single point, 6 runs (76 to 84 atoms): 5 to 7 s each on 16 vCPUs (AMD EPYC, Intel Xeon).", "HSE06 single point, 6 runs (76 to 84 atoms): 14 to 32 s each on 16 vCPUs (AMD EPYC, Intel Xeon)."]}